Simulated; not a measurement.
{"series": "Diffusion of W along grain boundaries of Cu (fcc)", "what_changes": "the boundary", "about": "These values are gathered from the members' own records, and the series may have further members that aren't given here. A pair of members is compared in the methods that have both. The methods disagree on it if two put it in opposite orders, each by more than any stated margin, and it's otherwise too close to tell if one is within that margin. Signs are counted likewise. A percentage is null where the mean size is within the margin. Agreement between methods doesn't show that they're right.", "quantities": [{"quantity": "activation energy in the easiest direction, in eV", "methods_and_checks": ["r²SCAN forms and saddles in the DFT code, from a learned potential's search, with the other methods as single points on those structures, scaled to their own lattices. They're at 0 K, with one defect in a small periodic cell. Each activation energy counts from the lowest state in its own cell, so a boundary that binds the mover can have a higher one than the crystal and still carry more. H, B, C, N and O were made to travel only as interstitials. This sort missed its lab check, of activation energies in metals. Differences between guests in one metal were off by 0.41 eV, or 148% of their measured size. Differences between metals' self-diffusion were off by 0.50 eV, or 54% of their measured size. Most guests' measurements are of the triple product, which includes segregation, and were compared with the route's top over the guest in the perfect crystal. The median of three of our higher-energy boundaries stood for a polycrystal. Each was taken in its easiest direction, though a real polycrystal needs the harder ones too."], "members": [{"member": "Σ3 (111)[1-10] symmetric tilt boundary", "r²SCAN": 2.24, "PBEsol": 2.31, "RPBE": 2.08}, {"member": "Σ11 (113)[1-10] symmetric tilt boundary", "r²SCAN": 1.68, "PBEsol": 1.76, "RPBE": 1.55}, {"member": "Σ3 (112)[1-10] symmetric tilt boundary", "note": "For W as an interstitial, or on a site beside an interstitial Cu atom, at the boundary: in this narrow cell it can travel through its periodic image, by a closed row of displaced atoms or by leaving a part of itself behind, which is no lone defect's route. Such forms, and the hops whose proposed paths do so, were set aside. ", "r²SCAN": 1.46, "PBEsol": 1.56, "RPBE": 1.27}, {"member": "Σ5 (310)[001] symmetric tilt boundary", "r²SCAN": 1.61, "PBEsol": 1.61, "RPBE": 1.3}, {"member": "Σ5 (210)[001] symmetric tilt boundary", "r²SCAN": 1.08, "PBEsol": 1.08, "RPBE": 0.86}], "agreement": {"margin": 0.05, "all methods": {"on_each_member's_sign": {"agree": 5, "disagree": 0}, "on_each_pair's_order": {"agree": 9, "disagree": 0, "too_close_to_tell": 1}}, "PBEsol against r²SCAN": {"on_each_member's_sign": {"agree": 5, "disagree": 0}, "on_each_pair's_order": {"agree": 9, "disagree": 0, "too_close_to_tell": 1}, "mean_difference": 0.05, "mean_absolute_difference_as_percent_of_the_mean_size": 3.1, "mean_absolute_difference_in_changes_between_members_as_percent_of_their_mean_size": 11.0}, "RPBE against r²SCAN": {"on_each_member's_sign": {"agree": 5, "disagree": 0}, "on_each_pair's_order": {"agree": 9, "disagree": 0, "too_close_to_tell": 1}, "mean_difference": -0.202, "mean_absolute_difference_as_percent_of_the_mean_size": 12.5, "mean_absolute_difference_in_changes_between_members_as_percent_of_their_mean_size": 16.5}}}, {"quantity": "segregation energy of the lowest state, in eV (negative where it's bound)", "methods_and_checks": ["r²SCAN forms and saddles in the DFT code, from a learned potential's search, with the other methods as single points on those structures, scaled to their own lattices. They're at 0 K, with one defect in a small periodic cell. Each activation energy counts from the lowest state in its own cell, so a boundary that binds the mover can have a higher one than the crystal and still carry more. H, B, C, N and O were made to travel only as interstitials. This sort missed its lab check, of activation energies in metals. Differences between guests in one metal were off by 0.41 eV, or 148% of their measured size. Differences between metals' self-diffusion were off by 0.50 eV, or 54% of their measured size. Most guests' measurements are of the triple product, which includes segregation, and were compared with the route's top over the guest in the perfect crystal. The median of three of our higher-energy boundaries stood for a polycrystal. Each was taken in its easiest direction, though a real polycrystal needs the harder ones too."], "members": [{"member": "Σ3 (111)[1-10] symmetric tilt boundary", "r²SCAN": -0.05, "PBEsol": -0.05, "RPBE": -0.05}, {"member": "Σ11 (113)[1-10] symmetric tilt boundary", "r²SCAN": -0.19, "PBEsol": -0.2, "RPBE": -0.12}, {"member": "Σ3 (112)[1-10] symmetric tilt boundary", "note": "For W as an interstitial, or on a site beside an interstitial Cu atom, at the boundary: in this narrow cell it can travel through its periodic image, by a closed row of displaced atoms or by leaving a part of itself behind, which is no lone defect's route. Such forms, and the hops whose proposed paths do so, were set aside. ", "r²SCAN": -0.21, "PBEsol": -0.22, "RPBE": -0.15}, {"member": "Σ5 (310)[001] symmetric tilt boundary", "r²SCAN": -0.72, "PBEsol": -0.73, "RPBE": -0.45}, {"member": "Σ5 (210)[001] symmetric tilt boundary", "r²SCAN": -0.32, "PBEsol": -0.34, "RPBE": -0.16}], "agreement": {"margin": 0.05, "all methods": {"on_each_member's_sign": {"agree": 4, "disagree": 0, "too_close_to_tell": 1}, "on_each_pair's_order": {"agree": 7, "disagree": 0, "too_close_to_tell": 3}}, "PBEsol against r²SCAN": {"on_each_member's_sign": {"agree": 4, "disagree": 0, "too_close_to_tell": 1}, "on_each_pair's_order": {"agree": 9, "disagree": 0, "too_close_to_tell": 1}, "mean_difference": -0.01, "mean_absolute_difference_as_percent_of_the_mean_size": 3.4, "mean_absolute_difference_in_changes_between_members_as_percent_of_their_mean_size": 2.7}, "RPBE against r²SCAN": {"on_each_member's_sign": {"agree": 4, "disagree": 0, "too_close_to_tell": 1}, "on_each_pair's_order": {"agree": 7, "disagree": 0, "too_close_to_tell": 3}, "mean_difference": 0.112, "mean_absolute_difference_as_percent_of_the_mean_size": 37.6, "mean_absolute_difference_in_changes_between_members_as_percent_of_their_mean_size": 43.5}}}, {"quantity": "activation energy in the easiest direction less the perfect crystal's, in eV", "methods_and_checks": ["r²SCAN forms and saddles in the DFT code, from a learned potential's search, with the other methods as single points on those structures, scaled to their own lattices. They're at 0 K, with one defect in a small periodic cell. Each activation energy counts from the lowest state in its own cell, so a boundary that binds the mover can have a higher one than the crystal and still carry more. H, B, C, N and O were made to travel only as interstitials. This sort missed its lab check, of activation energies in metals. Differences between guests in one metal were off by 0.41 eV, or 148% of their measured size. Differences between metals' self-diffusion were off by 0.50 eV, or 54% of their measured size. Most guests' measurements are of the triple product, which includes segregation, and were compared with the route's top over the guest in the perfect crystal. The median of three of our higher-energy boundaries stood for a polycrystal. Each was taken in its easiest direction, though a real polycrystal needs the harder ones too."], "members": [{"member": "Σ3 (111)[1-10] symmetric tilt boundary", "r²SCAN": -0.03, "PBEsol": -0.05, "RPBE": -0.03}, {"member": "Σ11 (113)[1-10] symmetric tilt boundary", "r²SCAN": -0.59, "PBEsol": -0.6, "RPBE": -0.56}, {"member": "Σ3 (112)[1-10] symmetric tilt boundary", "note": "For W as an interstitial, or on a site beside an interstitial Cu atom, at the boundary: in this narrow cell it can travel through its periodic image, by a closed row of displaced atoms or by leaving a part of itself behind, which is no lone defect's route. Such forms, and the hops whose proposed paths do so, were set aside. ", "r²SCAN": -0.81, "PBEsol": -0.8, "RPBE": -0.84}, {"member": "Σ5 (310)[001] symmetric tilt boundary", "r²SCAN": -0.66, "PBEsol": -0.75, "RPBE": -0.81}, {"member": "Σ5 (210)[001] symmetric tilt boundary", "r²SCAN": -1.19, "PBEsol": -1.28, "RPBE": -1.25}], "agreement": {"margin": 0.05, "all methods": {"on_each_member's_sign": {"agree": 4, "disagree": 0, "too_close_to_tell": 1}, "on_each_pair's_order": {"agree": 9, "disagree": 0, "too_close_to_tell": 1}}, "PBEsol against r²SCAN": {"on_each_member's_sign": {"agree": 4, "disagree": 0, "too_close_to_tell": 1}, "on_each_pair's_order": {"agree": 9, "disagree": 0, "too_close_to_tell": 1}, "mean_difference": -0.04, "mean_absolute_difference_as_percent_of_the_mean_size": 6.7, "mean_absolute_difference_in_changes_between_members_as_percent_of_their_mean_size": 11.0}, "RPBE against r²SCAN": {"on_each_member's_sign": {"agree": 4, "disagree": 0, "too_close_to_tell": 1}, "on_each_pair's_order": {"agree": 9, "disagree": 0, "too_close_to_tell": 1}, "mean_difference": -0.042, "mean_absolute_difference_as_percent_of_the_mean_size": 8.2, "mean_absolute_difference_in_changes_between_members_as_percent_of_their_mean_size": 16.5}}}, {"quantity": "activation energy of that mover's dilute flux in the easiest direction less the perfect crystal's, in eV (with the segregation energy counted)", "methods_and_checks": ["r²SCAN forms and saddles in the DFT code, from a learned potential's search, with the other methods as single points on those structures, scaled to their own lattices. They're at 0 K, with one defect in a small periodic cell. Each activation energy counts from the lowest state in its own cell, so a boundary that binds the mover can have a higher one than the crystal and still carry more. H, B, C, N and O were made to travel only as interstitials. This sort missed its lab check, of activation energies in metals. Differences between guests in one metal were off by 0.41 eV, or 148% of their measured size. Differences between metals' self-diffusion were off by 0.50 eV, or 54% of their measured size. Most guests' measurements are of the triple product, which includes segregation, and were compared with the route's top over the guest in the perfect crystal. The median of three of our higher-energy boundaries stood for a polycrystal. Each was taken in its easiest direction, though a real polycrystal needs the harder ones too."], "members": [{"member": "Σ3 (111)[1-10] symmetric tilt boundary", "r²SCAN": -0.08, "PBEsol": -0.09, "RPBE": -0.08}, {"member": "Σ11 (113)[1-10] symmetric tilt boundary", "r²SCAN": -0.78, "PBEsol": -0.8, "RPBE": -0.68}, {"member": "Σ3 (112)[1-10] symmetric tilt boundary", "note": "For W as an interstitial, or on a site beside an interstitial Cu atom, at the boundary: in this narrow cell it can travel through its periodic image, by a closed row of displaced atoms or by leaving a part of itself behind, which is no lone defect's route. Such forms, and the hops whose proposed paths do so, were set aside. ", "r²SCAN": -1.02, "PBEsol": -1.02, "RPBE": -0.98}, {"member": "Σ5 (310)[001] symmetric tilt boundary", "r²SCAN": -1.38, "PBEsol": -1.47, "RPBE": -1.27}, {"member": "Σ5 (210)[001] symmetric tilt boundary", "r²SCAN": -1.51, "PBEsol": -1.62, "RPBE": -1.41}], "agreement": {"margin": 0.05, "all methods": {"on_each_member's_sign": {"agree": 5, "disagree": 0}, "on_each_pair's_order": {"agree": 10, "disagree": 0}}, "PBEsol against r²SCAN": {"on_each_member's_sign": {"agree": 5, "disagree": 0}, "on_each_pair's_order": {"agree": 10, "disagree": 0}, "mean_difference": -0.046, "mean_absolute_difference_as_percent_of_the_mean_size": 4.8, "mean_absolute_difference_in_changes_between_members_as_percent_of_their_mean_size": 8.7}, "RPBE against r²SCAN": {"on_each_member's_sign": {"agree": 5, "disagree": 0}, "on_each_pair's_order": {"agree": 10, "disagree": 0}, "mean_difference": 0.07, "mean_absolute_difference_as_percent_of_the_mean_size": 7.3, "mean_absolute_difference_in_changes_between_members_as_percent_of_their_mean_size": 8.1}}}]}